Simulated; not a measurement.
{"formula": "Bi3ScCr2O12", "space_group": "C2/c", "property": "effective masses", "method": {"name": "r²SCAN without spin–orbit coupling or phonons, as the bare bands' conductivity masses, averaged over each edge's carriers at 300 K", "program": "The DFT code and BoltzTraP2 26.3.1", "known_error": "In our tests against HSE06 with spin–orbit coupling, r²SCAN's mean masses were 8% off for the electrons of 12 semiconductors and 13% off for the holes of nine, which were mostly too light."}, "notes": ["A carrier's mass is the harmonic mean over directions.", "The distance to the next band is the least at one k-point, among the states within 0.1 eV of the edge.", "Spin–orbit coupling on its heavy atoms can change the masses markedly.", "Coordinates of k are in the reciprocal axes of the conventional cell."], "structure": {"cell": {"a": 16.437, "b": 11.748, "c": 5.263, "beta": 102.79}, "sites": [["Bi", "4e", 0, 0.1692, 0.25], ["Bi", "8f", 0.1596, 0.3827, 0.4313], ["Sc", "4e", 0, 0.5855, 0.25], ["Cr", "8f", 0.1688, 0.1304, 0.9409], ["O", "8f", 0.0473, 0.3002, 0.5215], ["O", "8f", 0.0854, 0.4756, 0.0881], ["O", "8f", 0.0962, 0.0475, 0.7942], ["O", "8f", 0.1245, 0.2178, 0.1318], ["O", "8f", 0.2056, 0.2022, 0.7254], ["O", "8f", 0.2527, 0.4416, 0.8796]], "relaxed_in": "r²SCAN", "starting_structure": "a guess, made by putting other elements into another crystal's structure, and relaxing or resizing it with learned potentials"}, "values": {"electron_mass_mₑ": 2.6, "electron_masses_by_direction_mₑ": {"at 3° from the normal to the ab plane": 1.9, "at 3° from a": 2.8, "along b": 3.6}, "electron_density_of_states_mass_mₑ": 2.5, "effective_density_of_conduction_states_at_300_K_per_cm3": 9.6e+19, "conduction_bottom_at": "zone-boundary point k = (1, 0, 0)", "distance_to_the_next_conduction_band_eV": 0.08, "hole_mass_mₑ": 2.0, "hole_masses_by_direction_mₑ": {"at 26° from c": 1.3, "at 21° from [101]": 2.2, "along b": 3.7}, "hole_density_of_states_mass_mₑ": 2.8, "effective_density_of_valence_states_at_300_K_per_cm3": 1.2e+20, "valence_top_at": "near k = (1, 0, −0.38)", "distance_to_the_next_valence_band_eV": 0.0}, "ground_state": {"method": "r²SCAN", "program": "dft", "energy_above_hull_meV_per_atom": 0, "magnetic_order": "none"}, "notes_on_the_results": {"notes": ["The remaining notes are on the crystal's structure and ground state.", "Without spin–orbit coupling, a wide gap in r²SCAN of an oxide of Bi is typically within about 10% of the measured edge of absorption."]}, "run_times": {"this_property": ["r²SCAN single point with band energies, 6 runs (36 atoms, 24 k-points): from 21 s (bands at 37 k-points) to 77 s (bands at 320 k-points) on 16 vCPUs (AMD EPYC), summing to 4.8 min.", "r²SCAN single point with band energies (36 atoms, 24 k-points, bands at 1 k-point): 25 s on 4 vCPUs (AMD EPYC).", "BoltzTraP2, band interpolation and Boltzmann transport (36 atoms, 9 bands, 628 irreducible k-points): 22 s on 4 vCPUs (AMD EPYC).", "Together these used 80 vCPU-minutes."]}}